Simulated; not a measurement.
{"subject": "Segregation of H to the Σ5 (310)[001] symmetric tilt boundary of Rh (fcc)", "series": ["Guests at the Σ5 (310)[001] symmetric tilt boundary of Rh (fcc), in which the guest changes", "H at the grain boundaries of Rh (fcc), in which the boundary changes", "H at the Σ5 (310)[001] symmetric tilt boundary of fcc metals, in which the host changes"], "method": "Plane-wave PAW r²SCAN, at a cutoff of 510 eV, with no spin–orbit coupling, zero-point energy or entropy. The periodic cell has 152 sites and one guest for every 0.91 nm² of the boundary, 9.7 Å from its images. Its size is fixed, and its second boundary, whose atoms are held, is 11.8 Å away. The learned potential PET-MAD proposed forms at the boundary from 53 starts. r²SCAN relaxed 11 of those forms, mostly the likeliest to be lowest. The perfect crystal, in a cell of 108 sites, was searched likewise. The starts had the guest both on sites and in holes, and an atom that it replaces goes to the perfect crystal. A guest beside a vacancy wasn't tried, and a large one may lie lower there. Relaxations ran to 0.015 eV/Å, looser than the program's default, on 4 k-points with a Gaussian smearing of 0.25 eV. Each energy is a single point on 28 k-points, at a smearing of 0.15 eV, with a search for lower electronic states, extrapolated to no smearing. In those the program solves a few k-points and interpolates to the rest, which isn't its default, and the search's trials take a coarser mesh. The other cells' meshes are about as dense. The other methods are such single points on r²SCAN's lowest structures, scaled to their own volume of Rh: PBEsol (480 eV, lengths × 0.9943) and RPBE (480 eV, lengths × 1.0142). Neighbours are an element's atoms up to 1.25 times as far as its nearest. A segregation energy is a form's energy less that of the guest's lowest form in the perfect crystal, so a negative one means that the boundary binds it. Whether the guest would dissolve or precipitate isn't tested.", "known_errors": "In our tests on 14 cases in metals, twice the area moved the lowest segregation energy by 0.04 eV on average (6% of the mean size, and at most 0.20 eV), and the change in the work of separation by 0.05 eV on average (5% of the mean size, and at most 0.39 eV). Harder searches on other potentials found a form over 0.05 eV lower, in the bulk or at the boundary, in none of 40 random cases, and on the faces in 1 of 40.", "lab_check": "This sort missed its lab check, of segregation energies in metals. Differences between guests' enthalpies in one metal were off by 0.43 eV, or 139% of their measured size. The median of three of our higher-energy boundaries stood for a polycrystal. Ours is the lowest site's energy at 0 K, while a measurement is made hot, and averages over many sites.", "clean_boundary": {"method": "r²SCAN", "crystal": "fcc", "sigma": 5, "disorientation_deg": 36.87, "energy_J_m2": 1.458, "excess_volume_A": 0.35, "work_of_separation_J_m2": 4.14, "roomiest_hole_radius_A": 2.08, "roomiest_hole_radius_in_the_bulk_A": 1.9, "repeat_in_coincidence_cells": 1, "found_by": "A search of 3,467 trials on interatomic potentials, ranked by the learned PET-MAD, varied the grains' slide, the boundary's number of atoms and its repeat, at the crystal's composition. r²SCAN relaxed the lowest candidates, and this is the lowest of those that ended soundly, or the simplest that ties with it."}, "in_the_perfect_crystal": [{"form": "interstitial", "r²SCAN": {"nearest_site_of_the_clean_cell_A": 1.9, "guest_to_neighbours_A": {"Rh": [1.94, 1.94, 1.94, 1.94, 1.94, 1.94]}, "guest_Voronoi_volume_A3": 7.3, "largest_move_of_the_host_A": 0.04, "guest_Bader_charge_e": -0.1}}, {"form": "interstitial", "r²SCAN": {"nearest_site_of_the_clean_cell_A": 1.64, "guest_to_neighbours_A": {"Rh": [1.74, 1.74, 1.74, 1.74]}, "guest_Voronoi_volume_A3": 8.3, "largest_move_of_the_host_A": 0.1, "guest_Bader_charge_e": -0.18, "above_the_lowest_eV": 0.24}}], "at_the_boundary": [{"form": "interstitial, 0.3 Å from the plane", "such_places_per_nm2": 8.76, "r²SCAN": {"nearest_site_of_the_clean_cell_A": 1.79, "guest_to_neighbours_A": {"Rh": [1.84, 1.93, 1.94, 1.95, 2.08]}, "guest_Voronoi_volume_A3": 9.3, "largest_move_of_the_host_A": 0.05, "guest_Bader_charge_e": -0.12, "segregation_energy_eV": -0.36}}, {"form": "interstitial, 0.7 Å from the plane", "such_places_per_nm2": 17.51, "r²SCAN": {"nearest_site_of_the_clean_cell_A": 1.76, "guest_to_neighbours_A": {"Rh": [1.8, 1.87, 1.9, 2.03]}, "guest_Voronoi_volume_A3": 9.6, "largest_move_of_the_host_A": 0.06, "guest_Bader_charge_e": -0.12, "segregation_energy_eV": -0.29}}, {"form": "interstitial, 0.3 Å from the plane", "such_places_per_nm2": 17.51, "r²SCAN": {"nearest_site_of_the_clean_cell_A": 1.71, "guest_to_neighbours_A": {"Rh": [1.78, 1.89, 1.89, 1.97]}, "guest_Voronoi_volume_A3": 9.6, "largest_move_of_the_host_A": 0.07, "guest_Bader_charge_e": -0.13, "segregation_energy_eV": -0.29}}, {"form": "interstitial, 0.8 Å from the plane", "such_places_per_nm2": 8.76, "r²SCAN": {"nearest_site_of_the_clean_cell_A": 1.75, "guest_to_neighbours_A": {"Rh": [1.84, 1.91, 1.94, 1.94, 2.16, 2.2]}, "guest_Voronoi_volume_A3": 8.0, "largest_move_of_the_host_A": 0.09, "guest_Bader_charge_e": -0.1, "segregation_energy_eV": -0.22}}, {"form": "interstitial, 1.4 Å from the plane", "such_places_per_nm2": 8.76, "r²SCAN": {"nearest_site_of_the_clean_cell_A": 1.68, "guest_to_neighbours_A": {"Rh": [1.75, 1.95, 1.96, 2.11, 2.15]}, "guest_Voronoi_volume_A3": 9.2, "largest_move_of_the_host_A": 0.09, "guest_Bader_charge_e": -0.08, "segregation_energy_eV": -0.21}}, {"form": "in place of Rh, 1.3 Å from the plane", "such_places_per_nm2": 8.76, "r²SCAN": {"site_without_the_guest": {"neighbours": "10 Rh at a mean 2.64 Å", "Voronoi_volume_A3": 14.3}, "guest_off_that_site_A": 1.36, "guest_to_neighbours_A": {"Rh": [1.83, 1.88, 1.92, 2.14]}, "guest_Voronoi_volume_A3": 11.4, "largest_move_of_the_host_A": 0.27, "guest_Bader_charge_e": -0.11, "segregation_energy_eV": 0.79}}], "lowest_form": {"segregation_energy_eV": {"r²SCAN": -0.36, "PBEsol": -0.34, "RPBE": -0.3}, "agreement": "The methods agree on the sign. In r²SCAN, PBEsol and RPBE the boundary binds the guest. They span 0.06 eV, or 17% of the largest."}, "cohesion": {"method": "The cell is parted at the weakest cut that was found for the clean boundary (others may be as weak) by 13 Å of vacuum, with a dipole correction, and relaxed. The change in the work of separation is the guest's energy on the faces less that in its lowest form at the boundary (Rice and Wang's measure), so a positive one strengthens it and a negative one embrittles it. This is ideal brittle parting, with no plasticity, and it matters only as far as the guest gathers there. r²SCAN relaxed 9 of the potential's forms on the faces.", "lab_check": "This sort passed its lab check, of the sign of a guest's effect on cohesion in metals. Most of those measurements are loose, and the size of the change is unchecked.", "with_the_guest_in_its_lowest_form_on_or_just_under_either_face": {"form": "added, 0.9 Å beyond the outermost plane of a face", "r²SCAN": {"guest_to_neighbours_A": {"Rh": [1.75, 1.76]}, "largest_move_of_the_host_A": 0.05, "guest_Bader_charge_e": -0.19, "change_in_work_function_eV": 0.08, "segregation_energy_eV": -0.91}, "change_in_work_of_separation_eV_per_guest": {"r²SCAN": -0.55, "PBEsol": -0.45, "RPBE": -0.48}, "at_this_coverage": {"r²SCAN": {"J_m2": -0.1, "percent_of_the_clean_work": -2.3}}, "agreement": "The methods agree on the sign. In r²SCAN, PBEsol and RPBE it lowers the work of separation of the boundary. They span 0.10 eV, or 18% of the largest."}, "with_the_guest_left_where_that_cut_finds_it": "the same form"}, "structure": {"about": "The lowest form at the boundary, relaxed in r²SCAN, in Å, from the guest outwards. The boundary is normal to z.", "cell": [[7.601, 6.009, 0.0], [-7.601, 6.009, 0.0], [0.0, 0.0, 23.541]], "atoms": "H 0.00 0.00 0.00; Rh -0.01 -1.23 -1.37; Rh 1.91 -0.12 0.25; Rh -1.92 -0.12 0.25; Rh -0.01 1.83 0.68; Rh -0.01 -0.64 1.98; Rh 1.91 0.57 -2.12; Rh -1.92 0.57 -2.12; Rh 1.90 1.17 2.54; Rh -1.91 1.17 2.54; Rh 1.90 -2.44 1.44; Rh -1.91 -2.44 1.44; Rh -0.01 2.37 -2.60; Rh 1.90 2.88 -0.92; Rh -1.91 2.88 -0.92; Rh 1.89 -3.13 -0.91; Rh -1.91 -3.13 -0.92; Rh 0.00 -0.02 -3.82; Rh 1.89 -1.84 -3.19; Rh -1.91 -1.84 -3.19; Rh 3.80 -1.23 -1.32; Rh -3.81 -1.23 -1.32; Rh 3.80 1.79 0.67; Rh -3.81 1.79 0.67; Rh -0.01 -4.22 0.66; Rh 1.90 3.58 1.44; Rh -1.91 3.58 1.44; Rh 3.80 -0.62 1.95; Rh -3.81 -0.63 1.94; Rh -0.01 2.98 3.16; Rh -0.01 -3.03 3.16; Rh 0.00 0.58 4.37; Rh 1.90 -1.22 3.79; Rh -1.91 -1.22 3.79; Rh -0.01 -3.65 -2.61; Rh 0.00 4.78 -1.31; Rh 1.90 1.78 -4.45; Rh -1.91 1.78 -4.45; Rh 3.80 2.37 -2.60; Rh -3.81 2.37 -2.60; Rh 3.80 -0.03 -3.82; Rh -3.81 -0.03 -3.82; Rh 1.89 4.17 -3.19; Rh -1.91 4.16 -3.19; Rh -0.01 -2.44 -5.02; Rh 5.69 -0.12 0.25; Rh -5.70 -0.12 0.25; Rh -0.01 5.38 1.94; Rh 3.80 2.98 3.16; Rh -3.81 2.98 3.16; Rh 1.90 2.37 4.94; Rh -1.91 2.37 4.94; Rh 3.80 0.57 4.36; Rh -3.81 0.57 4.36; Rh 0.00 -1.84 5.56; Rh 1.90 -0.64 -5.60; Rh -1.91 -0.64 -5.60; Rh 5.70 0.56 -2.10; Rh -5.71 0.56 -2.10; Rh -0.01 3.57 -5.02; Rh 0.00 1.17 -6.22; Rh 5.70 1.17 2.53; Rh -5.71 1.17 2.53; Rh 1.89 -3.65 4.94; Rh 1.89 -4.23 -4.45; Rh -1.91 -3.65 4.94; Rh -1.90 -4.23 -4.45; Rh 1.90 -0.03 6.18; Rh -1.91 -0.03 6.18; Rh 3.79 -2.44 -5.02; Rh -3.81 -2.44 -5.02; Rh 5.70 -1.22 3.79; Rh 0.00 4.18 5.56; Rh -5.71 -1.22 3.79; Rh 0.00 -5.44 4.36; Rh 3.80 -1.84 5.56; Rh -3.81 -1.84 5.56; Rh 0.00 1.77 6.76; Rh 0.00 5.98 -3.82; Rh 3.80 1.17 -6.22; Rh -3.81 1.17 -6.22; Rh 0.00 -1.24 -7.42; Rh 1.90 2.98 -6.84; Rh -1.90 2.98 -6.84; Rh 1.90 -3.03 -6.84; Rh -1.90 -3.03 -6.84; Rh 0.00 -4.85 -6.22; Rh 3.80 1.77 6.76; Rh -3.81 1.77 6.76; Rh 1.89 -2.45 7.33; Rh -1.91 -2.45 7.33; Rh -0.01 -4.24 6.76; Rh 0.00 -0.64 7.96; Rh 5.70 -0.65 -5.60; Rh -5.71 -0.65 -5.60; Rh 1.90 0.55 -7.99; Rh -1.90 0.55 -7.99; Rh 1.89 3.56 7.33; Rh -1.91 3.56 7.33; Rh 5.70 -0.03 6.18; Rh -5.70 -0.03 6.18; Rh 3.80 -1.24 -7.42; Rh -3.80 -1.24 -7.42; Rh 0.00 4.77 -7.42; Rh 3.80 -0.64 7.96; Rh -3.81 -0.64 7.96; Rh 1.90 1.17 8.59; Rh -1.90 1.17 8.59; Rh 0.00 2.36 -8.62; Rh 0.00 -3.65 -8.62; Rh 0.00 5.37 7.96; Rh 1.90 -1.84 -9.25; Rh -1.90 -1.84 -9.25; Rh 0.00 2.97 9.18; Rh 0.00 -3.04 9.17; Rh 3.80 2.36 -8.62; Rh -3.80 2.36 -8.62; Rh 5.70 0.55 -7.99; Rh -5.70 0.55 -7.99; Rh 0.00 -0.04 -9.83; Rh 1.90 -1.24 9.67; Rh -1.90 -1.24 9.67; Rh 1.90 4.17 -9.25; Rh -1.90 4.17 -9.25; Rh 3.80 2.97 9.18; Rh -3.80 2.97 9.18; Rh 5.70 1.17 8.59; Rh -5.70 1.17 8.59; Rh 0.00 0.55 10.45; Rh 3.80 -0.04 -9.84; Rh -3.80 -0.04 -9.84; Rh 1.90 1.77 -10.33; Rh -1.90 1.77 -10.33; Rh 3.80 0.55 10.45; Rh -3.80 0.55 10.45; Rh 1.90 2.46 10.86; Rh -1.90 2.46 10.86; Rh 5.70 -1.24 9.67; Rh -5.70 -1.24 9.67; Rh 1.90 -4.24 -10.33; Rh -1.90 -4.24 -10.33; Rh 0.00 -2.45 -11.11; Rh 0.00 5.97 -9.84; Rh 1.90 -3.55 10.86; Rh -1.90 -3.55 10.86; Rh 0.00 3.56 -11.11; Rh 1.90 -0.55 -11.52; Rh -1.90 -0.55 -11.52; Rh 0.00 -5.46 10.45; Rh 3.80 -2.45 -11.11; Rh -3.80 -2.45 -11.11; Rh 5.70 -0.55 -11.52; Rh -5.70 -0.55 -11.52"}, "run_times": ["relaxations with the learned potential PET-MAD, which propose the guest's sites, 3 runs (108 to 152 atoms): 84 to 262 s each on 16 vCPUs (AMD EPYC, Intel Xeon).", "r²SCAN relaxation, 4 runs (108 to 109 atoms): 135 to 240 s each on 8 vCPUs (AMD EPYC).", "r²SCAN single point, with a search for lower electronic states, in the DFT code, 11 runs (108 to 153 atoms): 35 to 151 s each on one H200.", "r²SCAN single point, with a search for lower electronic states, in the DFT code, 2 runs (109 to 153 atoms): 37 to 49 s each on one H100.", "PBEsol stresses of the perfect crystal, for its lattice, in the DFT code (1 atoms): 6 s on 16 vCPUs (AMD EPYC).", "PBEsol single point, with a search for lower electronic states, in the DFT code, 4 runs (108 to 152 atoms): 25 to 45 s each on one H100.", "RPBE stresses of the perfect crystal, for its lattice, in the DFT code (1 atoms): 5 s on 16 vCPUs (AMD EPYC).", "RPBE single point, with a search for lower electronic states, in the DFT code, 5 runs (108 to 153 atoms): 22 to 43 s each on one H200.", "r²SCAN relaxation, 18 runs (152 to 153 atoms): 13 to 46 s each on one H200.", "r²SCAN relaxation, 6 runs (152 to 153 atoms): 13 to 32 s each on one H100.", "PBEsol single point, with a search for lower electronic states, in the DFT code, 2 runs (153 atoms): 29 to 47 s each on one H200.", "RPBE single point, with a search for lower electronic states, in the DFT code (152 atoms): 33 s on one H100."]}